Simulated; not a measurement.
{"material": "Pm-3m NbRh₃(111) on R-3c Al₂O₃(0001)", "family": "metals on semiconductors and insulators", "design": {"substrate": "Al2O3", "film": "NbRh3", "fit": 1}, "method": "One abrupt interface between two stoichiometric slabs in vacuum, at 0 K, with the film strained to the substrate. Indices are on the axes of each space group's standard setting. Each crystal was relaxed beforehand in r²SCAN+rVV10 in VASP. The learned potential PET-MAD ranked its faces and endings, and with D3 chose the arrangement, and but for magnetic metals and some other magnets set the film's thinning and inner displacements and each slab's far face, which DFT holds as they are. r²SCAN+rVV10 in our DFT code (PAW, 480 eV, dipole correction) relaxed up to 6 Å on each side of the interface, and the same atoms of each slab alone, for up to three pairs of endings. The values are those of the pair with the highest work of separation less the cost of its two cuts, which is the potential's less what the bare slabs gain in DFT. Band edges are those of the unstrained bulk crystals in HSE06, plus any spin–orbit shift from r²SCAN in VASP, lined up by the atoms' potentials in each slab's middle, and followed to the interface along any field there.", "check_against_measurements": {"summary": "The barriers were compared with published measurements on 249 pairs, whatever face was measured and with a pair's two barriers related by its measured gap, and were 0.45 eV off for electrons and 0.53 for holes (root mean square), with the largest misses on wide gaps. Their differences between two substrates under one metal beat predicting none, though for electrons only narrowly without the gaps of over 5 eV, but those between two metals on one substrate didn't: they were 0.44 eV off against 0.38, though 70% of those measured at 0.2 eV or more had the right sign. The works were compared with those of 62 pairs, mostly from liquid drops on ceramics or glass and then raised by 28% (the median by which the solid metals' calculated surface energies exceed their liquids' measured surface tensions), and were 0.76 J/m² too high on average, most of all on nitrides, SiC and diamond, and their differences were worse than predicting none (1.04 against 0.54 J/m²). The dipole is unchecked. Where two metals' barriers were calculated to differ by 0.65 eV or more, the measured difference was typically a third of that, so a ranking of metals is the calculation's, and may not hold in real contacts. The 25 electron barriers that were calculated at 0.6 eV or less, with 1.5 eV or more for holes, were 0.5 eV too low on average. About a fifth of the library was added after this comparison: most of its magnets, ordered alloys and semimetals, every crystal of over 24 atoms, and those with Pr, Nd or a noble gas. Eleven electron barriers with those metals, seven of them Cr's, were then 0.77 eV off, or 0.43 without Cr on BN, which was 2.2 eV too low. Three more were stopped unfinished.", "properties": {"electron barrier": {"bar": "missed, with an error in a change of substrate of 0.63 eV, against a bar of 0.40 and 1.31 for predicting no change", "least_change_taken_as_resolved": "0.65 eV"}, "hole barrier": {"bar": "missed, with an error in a change of substrate of 0.80 eV, against a bar of 0.40 and 1.71 for predicting no change", "least_change_taken_as_resolved": "0.8 eV"}}, "failed": {"a barrier's change between two metals on one substrate": "an error of 0.44 eV, against a bar of 0.40 and 0.38 for predicting no change", "work of separation": "an error in a change of 1.04 J/m², against a bar of 0.45 and 0.54 for predicting no change"}}, "known_limit": "Against measurements of liquid metals on crystals with a gap, this method's works of separation did worse than predicting no change. They are those of ideal, clean faces, and can be many times the measured ones, above all on diamond, SiC and nitrides. Our DFT code often warns that a k-mesh, which is shifted off Γ, lacks the crystal's symmetry. For 107 bulk crystals with that warning, the HSE06 gaps were within 0.1 eV of VASP's. Its effect on the slabs is untested.", "warnings": ["Nothing tests how far the two crystals would react in time, or whether this interface could be grown. Other faces, endings or oxygen contents can give very different values."], "substrate": {"formula": "Al2O3", "space_group": "R-3c", "lattice_lengths_A": [4.749, 4.749, 12.952], "face": "(0001)", "cells_in_the_ending": 1, "outer_planes_before_relaxing": "Al, O₃ at 0.8 Å, Al at 1.7 Å, Al at 2.2 Å", "on_the_relaxed_bare_face": "each element's outermost atom lies at a depth of 0.0 Å for Al and 0.2 Å for O", "hse06_gap_eV": 8.2, "r2scan_rvv10_gap_without_spin_orbit_coupling_eV": 7.18, "spin_orbit_coupling_included": false, "bare_ionisation_energy_eV": 7.6, "bare_electron_affinity_eV": -0.6}, "film": {"formula": "NbRh3", "space_group": "Pm-3m", "lattice_lengths_A": [3.86, 3.86, 3.86], "face": "(111)", "cells_in_the_ending": 1, "outer_planes_before_relaxing": "NbRh₃, NbRh₃ at 2.2 Å", "on_the_relaxed_bare_face": "each element's outermost atom lies at a depth of 0.0 Å for Rh and 0.1 Å for Nb", "note": "The lattice lengths are the unstrained crystal's, and the bare levels the strained film's.", "bare_work_function_eV": 5.03}, "fit": "3 cells of NbRh₃(111) on 4 of Al₂O₃(0001), with [11-2] along [1-210], in 78.1 Å² and 232 atoms; the film is strained by +0.5% and +0.5% in the plane and −0.1% along its normal", "values": {"electron_barrier_eV": 4.06, "hole_barrier_eV": 4.14, "work_of_separation_J_per_m2": 2.09, "shortest_distance_across_A": 2.39, "interface_dipole_eV": 1.56}, "standard_errors": {}, "definitions": {"electron_barrier_eV": "The substrate's conduction edge less the Fermi level.", "hole_barrier_eV": "The Fermi level less the substrate's valence edge.", "work_of_separation_J_per_m2": "The energy to part the interface into two relaxed slabs, with the film still strained.", "shortest_distance_across_A": "The shortest distance between an atom of the substrate and one of the film.", "interface_dipole_eV": "How far joining raises the film's levels against the substrate's, from where a common vacuum level puts them."}, "search": ["the learned potential PET-MAD, with D3's dispersion, relaxed 32 placings, and has a work of separation of 2.23 J/m² for this one", "Al₂O₃ ends, before relaxing and in one cell of its face, in Al, O₃ at 0.8 Å, Al at 1.7 Å, Al at 2.2 Å", "NbRh₃ ends, before relaxing and in one cell of its face, in NbRh₃, NbRh₃ at 2.2 Å"], "other_endings": [], "bonding": "shortest distance across 2.39 Å (Nb–O, the film's atom first); contacts within 1.17 times their covalent radii and 0.7 Å of both atoms' shortest: Nb–O 3.8 per nm² at 2.39–2.40 Å, Rh–O 3.8 per nm² at 2.43 Å, Rh–Al 11.5 per nm² at 2.50–2.53 Å, Nb–Al 3.8 per nm² at 2.73 Å", "structure": {"cell_A": [[9.498, 0.0, 0.0], [-4.749, 8.226, 0.0], [0.0, 0.0, 43.2]], "symbols": "Al O O O Al Al O O O Al Al O O O Al Al O O O Al Al O O O Al Al O O O Al Al O O O Al Al O O O Al Al O O O Al Al O O O Al Al O O O Al Al O O O Al Al O O O Al Al O O O Al Al O O O Al Al O O O Al Al O O O Al Al O O O Al Al O O O Al Al O O O Al Al O O O Al Al O O O Al Al O O O Al Al O O O Al Al O O O Al Al O O O Al Al O O O Al Al O O O Al Al O O O Al Al O O O Al Al O O O Al Al O O O Al Nb Rh Rh Rh Nb Rh Rh Rh Nb Rh Rh Rh Nb Rh Rh Rh Nb Rh Rh Rh Nb Rh Rh Rh Nb Rh Rh Rh Nb Rh Rh Rh Nb Rh Rh Rh Nb Rh Rh Rh Nb Rh Rh Rh Nb Rh Rh Rh Nb Rh Rh Rh Nb Rh Rh Rh Nb Rh Rh Rh Nb Rh Rh Rh Nb Rh Rh Rh Nb Rh Rh Rh", "substrate_atoms": 160, "positions_from_the_learned_potential_A": [[0.0, 2.74, 7.21], [0.8, 1.27, 7.4], [0.87, 4.17, 7.4], [3.07, 2.78, 7.4], [2.37, 1.37, 8.29], [7.12, 4.11, 8.55], [1.64, 0.09, 9.55], [3.85, 1.37, 9.55], [1.63, 2.65, 9.55], [0.0, 2.74, 10.43], [2.37, 1.37, 10.88], [0.73, 4.0, 11.73], [-1.45, 2.74, 11.73], [0.73, 1.48, 11.73], [2.37, 4.11, 12.57], [0.0, 2.74, 13.05], [1.65, 2.85, 13.89], [-0.92, 4.11, 13.89], [4.02, 1.26, 13.89], [2.37, 1.37, 14.72], [0.0, 0.0, 15.21], [3.1, 2.63, 16.05], [0.92, 1.37, 16.05], [3.1, 0.11, 16.05], [-0.0, 2.74, 16.88], [2.37, 1.37, 17.37], [-0.73, 1.48, 18.2], [1.45, 2.74, 18.2], [-0.73, 4.0, 18.2], [2.38, 4.12, 19.04], [-0.0, 2.74, 19.53], [0.76, 1.26, 20.39], [0.9, 4.14, 20.39], [3.1, 2.85, 20.36], [2.38, 1.39, 21.34], [0.03, 0.0, 21.64], [1.57, 0.07, 22.67], [3.86, 1.3, 22.46], [1.66, 2.7, 22.49], [0.0, 2.74, 23.06], [-2.37, 6.86, 7.21], [-1.57, 5.38, 7.4], [3.25, 0.06, 7.4], [0.7, 6.89, 7.4], [0.0, 5.48, 8.29], [4.75, 8.23, 8.55], [-0.74, 4.2, 9.55], [1.48, 5.48, 9.55], [-0.74, 6.76, 9.55], [-2.37, 6.85, 10.43], [-0.0, 5.48, 10.88], [-1.65, 8.11, 11.73], [-3.83, 6.85, 11.73], [-1.65, 5.6, 11.73], [-0.0, 8.23, 12.57], [-2.37, 6.85, 13.05], [-0.73, 6.97, 13.89], [-3.29, 8.23, 13.89], [1.65, 5.37, 13.89], [-0.0, 5.48, 14.72], [-2.37, 4.11, 15.21], [0.73, 6.74, 16.05], [-1.45, 5.48, 16.05], [0.73, 4.22, 16.05], [-2.37, 6.85, 16.88], [0.0, 5.48, 17.37], [-3.1, 5.6, 18.2], [-0.92, 6.85, 18.2], [-3.1, 8.11, 18.2], [4.75, 0.0, 19.03], [-2.37, 6.85, 19.52], [-1.64, 5.37, 20.36], [3.27, 0.01, 20.36], [0.74, 6.94, 20.36], [-0.01, 5.48, 21.34], [7.11, 4.09, 21.64], [-0.79, 4.2, 22.49], [1.53, 5.44, 22.67], [-0.68, 6.81, 22.46], [-2.32, 6.78, 22.97], [4.75, 2.74, 7.21], [5.55, 1.27, 7.4], [5.62, 4.17, 7.4], [7.82, 2.78, 7.4], [7.12, 1.37, 8.29], [2.37, 4.11, 8.55], [6.39, 0.09, 9.55], [8.6, 1.37, 9.55], [6.38, 2.65, 9.55], [4.75, 2.74, 10.43], [7.12, 1.37, 10.88], [5.48, 4.0, 11.73], [3.29, 2.74, 11.73], [5.48, 1.48, 11.73], [7.12, 4.11, 12.57], [4.75, 2.74, 13.05], [6.4, 2.85, 13.89], [3.83, 4.11, 13.89], [8.77, 1.26, 13.89], [7.12, 1.37, 14.72], [4.75, 0.0, 15.21], [7.85, 2.63, 16.05], [5.67, 1.37, 16.05], [7.85, 0.11, 16.05], [4.75, 2.74, 16.88], [7.12, 1.37, 17.37], [4.02, 1.48, 18.2], [6.2, 2.74, 18.2], [4.02, 4.0, 18.2], [7.12, 4.11, 19.04], [4.74, 2.74, 19.52], [5.5, 1.28, 20.36], [5.65, 4.1, 20.38], [7.84, 2.83, 20.39], [7.13, 1.36, 21.34], [4.75, 0.0, 21.59], [6.32, 0.12, 22.46], [8.64, 1.33, 22.49], [6.4, 2.72, 22.67], [4.66, 2.74, 22.97], [2.38, 6.86, 7.21], [3.18, 5.38, 7.4], [8.0, 0.06, 7.4], [5.45, 6.89, 7.4], [4.75, 5.48, 8.29], [0.0, 8.23, 8.55], [4.01, 4.2, 9.55], [6.23, 5.48, 9.55], [4.01, 6.76, 9.55], [2.37, 6.85, 10.43], [4.75, 5.48, 10.88], [3.1, 8.11, 11.73], [0.92, 6.85, 11.73], [3.1, 5.6, 11.73], [4.75, 8.23, 12.57], [2.37, 6.85, 13.05], [4.02, 6.97, 13.89], [1.45, 8.23, 13.89], [6.4, 5.37, 13.89], [4.75, 5.48, 14.72], [2.37, 4.11, 15.21], [5.48, 6.74, 16.05], [3.29, 5.48, 16.05], [5.48, 4.22, 16.05], [2.37, 6.85, 16.88], [4.75, 5.48, 17.37], [1.65, 5.6, 18.2], [3.83, 6.85, 18.2], [1.65, 8.11, 18.2], [4.75, 8.22, 19.04], [2.38, 6.86, 19.52], [3.1, 5.4, 20.38], [8.04, 0.01, 20.36], [-4.0, 6.96, 20.38], [4.75, 5.48, 21.34], [2.36, 4.14, 21.64], [3.94, 4.22, 22.48], [6.25, 5.41, 22.48], [4.06, 6.82, 22.48], [2.42, 6.94, 22.97], [-1.58, 5.49, 35.89], [0.78, 1.39, 35.99], [0.78, 4.1, 35.99], [-1.57, 2.75, 35.99], [-0.01, 2.75, 33.89], [-2.38, 6.86, 33.79], [7.12, 4.11, 33.79], [-0.0, 5.49, 33.79], [1.58, 5.49, 31.57], [-0.79, 4.12, 31.57], [-0.79, 6.86, 31.57], [1.58, 2.75, 31.57], [-1.59, 5.49, 29.43], [0.79, 1.38, 29.37], [0.79, 4.12, 29.37], [-1.58, 2.75, 29.37], [-0.0, 2.75, 27.04], [-2.38, 6.86, 27.14], [-2.37, 4.12, 27.17], [-0.0, 5.49, 27.17], [1.53, 5.41, 25.06], [-0.83, 4.19, 24.95], [8.66, 1.31, 24.95], [1.66, 2.74, 24.96], [7.91, 0.0, 35.89], [5.52, 4.14, 35.99], [5.52, 6.84, 35.99], [3.18, 5.49, 35.99], [4.74, 5.49, 33.89], [7.12, 1.38, 33.79], [2.37, 6.86, 33.79], [-0.0, 0.0, 33.79], [1.58, 0.01, 31.57], [3.95, 6.86, 31.57], [-0.79, 1.38, 31.57], [-3.17, 5.49, 31.57], [7.91, 0.0, 29.43], [5.54, 4.12, 29.37], [-3.96, 6.86, 29.36], [3.16, 5.49, 29.37], [4.74, 5.49, 27.11], [7.12, 1.38, 27.17], [2.37, 6.86, 27.14], [9.49, 0.0, 27.16], [1.54, 0.09, 25.05], [3.96, 6.83, 24.97], [3.98, 4.14, 24.97], [6.3, 5.5, 24.97], [3.16, 2.75, 35.89], [0.78, 6.88, 35.99], [5.52, 1.35, 35.99], [3.18, 0.0, 35.99], [4.74, 0.01, 33.89], [2.37, 4.12, 33.79], [2.37, 1.37, 33.79], [4.75, 2.75, 33.79], [6.33, 2.75, 31.57], [3.95, 1.38, 31.57], [3.95, 4.12, 31.57], [6.33, 0.01, 31.57], [3.17, 2.75, 29.43], [0.79, 6.86, 29.37], [5.54, 1.38, 29.37], [3.16, 0.0, 29.37], [4.74, 0.01, 27.11], [2.37, 4.12, 27.17], [2.37, 1.38, 27.17], [4.75, 2.75, 27.14], [6.42, 2.74, 25.05], [3.98, 1.36, 24.98], [-0.79, 6.89, 24.98], [1.55, 8.22, 24.98]], "relaxed_positions_A": [[0.0, 2.74, 7.21], [0.8, 1.27, 7.4], [0.87, 4.17, 7.4], [3.07, 2.78, 7.4], [2.37, 1.37, 8.29], [7.12, 4.11, 8.55], [1.64, 0.09, 9.55], [3.85, 1.37, 9.55], [1.63, 2.65, 9.55], [0.0, 2.74, 10.43], [2.37, 1.37, 10.88], [0.73, 4.0, 11.73], [-1.45, 2.74, 11.73], [0.73, 1.48, 11.73], [2.37, 4.11, 12.57], [0.0, 2.74, 13.05], [1.65, 2.85, 13.89], [-0.92, 4.11, 13.89], [4.02, 1.26, 13.89], [2.37, 1.37, 14.72], [0.0, 0.0, 15.21], [3.1, 2.63, 16.05], [0.92, 1.37, 16.05], [3.1, 0.11, 16.05], [0.0, 2.74, 16.88], [2.37, 1.37, 17.37], [-0.73, 1.48, 18.2], [1.45, 2.74, 18.2], [-0.73, 4.0, 18.2], [2.38, 4.12, 19.04], [-0.0, 2.74, 19.54], [0.76, 1.26, 20.39], [0.9, 4.14, 20.39], [3.1, 2.84, 20.37], [2.38, 1.38, 21.35], [0.02, 0.0, 21.63], [1.57, 0.07, 22.65], [3.86, 1.29, 22.48], [1.66, 2.7, 22.5], [-0.0, 2.74, 23.05], [-2.37, 6.86, 7.21], [-1.57, 5.38, 7.4], [3.25, 0.06, 7.4], [0.7, 6.89, 7.4], [0.0, 5.48, 8.29], [4.75, 8.23, 8.55], [-0.74, 4.2, 9.55], [1.48, 5.48, 9.55], [-0.74, 6.76, 9.55], [-2.37, 6.85, 10.43], [-0.0, 5.48, 10.88], [-1.65, 8.11, 11.73], [-3.83, 6.85, 11.73], [-1.65, 5.6, 11.73], [0.0, 8.23, 12.57], [-2.37, 6.85, 13.05], [-0.73, 6.97, 13.89], [-3.29, 8.23, 13.89], [1.65, 5.37, 13.89], [0.0, 5.48, 14.72], [-2.37, 4.11, 15.21], [0.73, 6.74, 16.05], [-1.45, 5.48, 16.05], [0.73, 4.22, 16.05], [-2.37, 6.85, 16.88], [0.0, 5.48, 17.37], [-3.1, 5.6, 18.2], [-0.92, 6.85, 18.2], [-3.1, 8.11, 18.2], [4.75, 0.0, 19.03], [-2.37, 6.85, 19.52], [-1.64, 5.37, 20.37], [3.27, 0.01, 20.37], [0.74, 6.94, 20.37], [-0.01, 5.48, 21.35], [7.12, 4.09, 21.64], [-0.8, 4.2, 22.5], [1.53, 5.44, 22.64], [-0.68, 6.81, 22.47], [-2.33, 6.78, 22.97], [4.75, 2.74, 7.21], [5.55, 1.27, 7.4], [5.62, 4.17, 7.4], [7.82, 2.78, 7.4], [7.12, 1.37, 8.29], [2.37, 4.11, 8.55], [6.39, 0.09, 9.55], [8.6, 1.37, 9.55], [6.38, 2.65, 9.55], [4.75, 2.74, 10.43], [7.12, 1.37, 10.88], [5.48, 4.0, 11.73], [3.29, 2.74, 11.73], [5.48, 1.48, 11.73], [7.12, 4.11, 12.57], [4.75, 2.74, 13.05], [6.4, 2.85, 13.89], [3.83, 4.11, 13.89], [8.77, 1.26, 13.89], [7.12, 1.37, 14.72], [4.75, 0.0, 15.21], [7.85, 2.63, 16.05], [5.67, 1.37, 16.05], [7.85, 0.11, 16.05], [4.75, 2.74, 16.88], [7.12, 1.37, 17.37], [4.02, 1.48, 18.2], [6.2, 2.74, 18.2], [4.02, 4.0, 18.2], [7.12, 4.11, 19.04], [4.74, 2.74, 19.52], [5.49, 1.28, 20.37], [5.65, 4.1, 20.38], [7.84, 2.83, 20.39], [7.13, 1.36, 21.35], [4.75, 0.0, 21.6], [6.32, 0.12, 22.47], [8.63, 1.32, 22.5], [6.4, 2.72, 22.65], [4.66, 2.74, 22.97], [2.38, 6.86, 7.21], [3.18, 5.38, 7.4], [8.0, 0.06, 7.4], [5.45, 6.89, 7.4], [4.75, 5.48, 8.29], [0.0, 8.23, 8.55], [4.01, 4.2, 9.55], [6.23, 5.48, 9.55], [4.01, 6.76, 9.55], [2.37, 6.85, 10.43], [4.75, 5.48, 10.88], [3.1, 8.11, 11.73], [0.92, 6.85, 11.73], [3.1, 5.6, 11.73], [4.75, 8.23, 12.57], [2.37, 6.85, 13.05], [4.02, 6.97, 13.89], [1.45, 8.23, 13.89], [6.4, 5.37, 13.89], [4.75, 5.48, 14.72], [2.37, 4.11, 15.21], [5.48, 6.74, 16.05], [3.29, 5.48, 16.05], [5.48, 4.22, 16.05], [2.37, 6.85, 16.88], [4.75, 5.48, 17.37], [1.65, 5.6, 18.2], [3.83, 6.85, 18.2], [1.65, 8.11, 18.2], [4.75, 8.22, 19.04], [2.38, 6.86, 19.52], [3.1, 5.39, 20.38], [8.04, 0.01, 20.37], [-4.0, 6.95, 20.38], [4.75, 5.48, 21.35], [2.36, 4.13, 21.63], [3.93, 4.23, 22.48], [6.25, 5.41, 22.49], [4.07, 6.82, 22.49], [2.41, 6.93, 22.96], [-1.58, 5.49, 35.88], [0.78, 1.4, 35.98], [0.78, 4.1, 35.98], [-1.56, 2.75, 35.98], [-0.0, 2.75, 33.88], [-2.38, 6.86, 33.78], [7.12, 4.11, 33.78], [0.0, 5.49, 33.78], [1.58, 5.49, 31.57], [-0.79, 4.12, 31.57], [-0.79, 6.86, 31.57], [1.58, 2.75, 31.57], [-1.58, 5.5, 29.42], [0.79, 1.38, 29.36], [0.79, 4.12, 29.36], [-1.58, 2.75, 29.36], [-0.0, 2.74, 27.06], [-2.38, 6.86, 27.1], [-2.38, 4.11, 27.13], [0.01, 5.48, 27.14], [1.53, 5.41, 25.04], [-0.83, 4.18, 24.92], [8.66, 1.3, 24.92], [1.66, 2.75, 24.93], [7.92, 0.0, 35.88], [5.53, 4.14, 35.98], [5.53, 6.84, 35.98], [3.19, 5.49, 35.98], [4.74, 5.49, 33.88], [7.12, 1.38, 33.78], [2.37, 6.86, 33.78], [0.0, 0.0, 33.78], [1.58, 0.01, 31.57], [3.96, 6.86, 31.57], [-0.79, 1.38, 31.57], [-3.17, 5.49, 31.57], [7.92, 0.01, 29.42], [5.54, 4.12, 29.35], [-3.96, 6.86, 29.35], [3.17, 5.49, 29.36], [4.74, 5.48, 27.11], [7.12, 1.38, 27.14], [2.37, 6.85, 27.11], [9.51, 0.01, 27.13], [1.53, 0.1, 25.04], [3.97, 6.82, 24.96], [3.97, 4.14, 24.96], [6.3, 5.48, 24.95], [3.17, 2.75, 35.88], [0.78, 6.88, 35.98], [5.53, 1.36, 35.98], [3.19, 0.0, 35.98], [4.74, 0.01, 33.88], [2.37, 4.12, 33.78], [2.37, 1.37, 33.78], [4.75, 2.75, 33.78], [6.33, 2.75, 31.57], [3.96, 1.38, 31.57], [3.96, 4.12, 31.57], [6.33, 0.01, 31.57], [3.17, 2.75, 29.42], [0.8, 6.86, 29.36], [5.54, 1.38, 29.35], [3.16, 0.01, 29.36], [4.75, -0.0, 27.11], [2.37, 4.12, 27.13], [2.37, 1.36, 27.14], [4.75, 2.74, 27.1], [6.44, 2.74, 25.04], [3.97, 1.35, 24.95], [-0.79, 6.88, 24.96], [1.55, 8.22, 24.96]], "largest_force_eV_per_A": 0.021}, "run_times": ["structure search with the learned potential PET-MAD and D3 (232 atoms): 794 s on 16 vCPUs (AMD EPYC).", "r²SCAN+rVV10 potentials and edges of a bulk crystal in our DFT code (10 atoms): 8 s on 16 vCPUs (AMD EPYC).", "HSE06 band edges of a bulk crystal in our DFT code (10 atoms): 20 s on 16 vCPUs (Intel Xeon).", "r²SCAN+rVV10 relaxation of a slab in our DFT code, 3 runs (72 to 232 atoms): 41 to 379 s each on 16 vCPUs (AMD EPYC).", "r²SCAN+rVV10 single point of a slab in our DFT code (232 atoms): 231 s on 60 vCPUs (Intel Xeon).", "r²SCAN+rVV10 single point of a slab in our DFT code, 2 runs (72 to 160 atoms): 43 to 129 s each on 16 vCPUs (AMD EPYC, Intel Xeon)."]}